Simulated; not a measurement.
{"series": "Wet etching by water, helped by NH₃, with 3 further water molecules: Si–H, with H or SiH₃ on the centre", "what_changes": "the number of SiH₃ groups on the centre", "about": "These values are gathered from the members' own records, and the series may have further members that aren't given here. A pair of members is compared in the methods that have both. The methods disagree on it if two put it in opposite orders, each by more than any stated margin, and it's otherwise too close to tell if one is within that margin. Signs are counted likewise. A percentage is null where the mean size is within the margin. Agreement between methods doesn't show that they're right.", "quantities": [{"quantity": "the free-energy barrier at 25 °C, in kJ/mol, as the largest rise from the separate reactants, their complex or an intermediate", "methods_and_checks": ["Each cluster is a free molecule, whose name gives the bond that breaks after a dash, or as atoms 1 and 2 of its SMILES, and one step's rate isn't a film's etch rate. The functionals' values are def2-TZVPD single points by PySCF 2.15.1, in SMD water unless another continuum is named, on B3LYP-D4's structures, which a learned potential proposed, and with B3LYP-D4's vibrations. Any CCSD(T) is Psi4 1.11's DLPNO, with MP2's correction to the basis limit and ωB97M-V's solvation. The separate reactants are the cluster alone, and the etchant with its waters, each at 1 mol/L but for water, which is pure. Every method's barrier is along the path whose top is the lowest found by ωB97M-V, though it may start from a minimum beside that path, and every method's highest free energy is on that same path, which needn't be the lowest by the other methods. These calculations missed their check against measurements. ωB97M-V's barriers are 13 kJ/mol (17%) off on average for molecules in water, and order 49 of 53 clearly different pairs rightly, but its differences are about as far off as the measured ones are large. Against films' etch rates it's 27 kJ/mol (30%) off for Si, Ge and their compounds, and 44 (54%) too low for metals' oxides. It orders only 24 of 35 clear pairs of films rightly, and wrongly makes nitride faster than silica in dilute HF, and Ge slower than Si in H₂O₂.", "Water's own path also runs in such a bath, so a barrier above water's doesn't mean that this etchant slows the step."], "members": [{"member": "SiH₃–H", "note": "Associative. Its record lists a doubt.", "ωB97M-V": 94.3, "PBE0-D3(BJ)": 88.9, "LC-ωPBE-D3(BJ)": 94.3, "CCSD(T)": 109.7, "ωB97M-V in C-PCM": 97.1}, {"member": "SiH₂(SiH₃)–H", "note": "Associative.", "ωB97M-V": 92.4, "PBE0-D3(BJ)": 80.2, "r²SCAN-D4": 73.5, "LC-ωPBE-D3(BJ)": 89.8, "CCSD(T)": 104.1, "ωB97M-V in C-PCM": 92.8}, {"member": "SiH(SiH₃)₂–H", "note": "Associative.", "ωB97M-V": 94.4, "PBE0-D3(BJ)": 83.7, "r²SCAN-D4": 75.7, "LC-ωPBE-D3(BJ)": 91.5, "CCSD(T)": 106.5, "ωB97M-V in C-PCM": 100.0}, {"member": "Si(SiH₃)₃–H", "note": "Associative.", "ωB97M-V": 108.9, "PBE0-D3(BJ)": 95.5, "r²SCAN-D4": 88.4, "LC-ωPBE-D3(BJ)": 105.1, "ωB97M-V in C-PCM": 114.7}]}, {"quantity": "the path's highest free energy above the separate reactants at 25 °C, in kJ/mol", "methods_and_checks": ["Each cluster is a free molecule, whose name gives the bond that breaks after a dash, or as atoms 1 and 2 of its SMILES, and one step's rate isn't a film's etch rate. The functionals' values are def2-TZVPD single points by PySCF 2.15.1, in SMD water unless another continuum is named, on B3LYP-D4's structures, which a learned potential proposed, and with B3LYP-D4's vibrations. Any CCSD(T) is Psi4 1.11's DLPNO, with MP2's correction to the basis limit and ωB97M-V's solvation. The separate reactants are the cluster alone, and the etchant with its waters, each at 1 mol/L but for water, which is pure. Every method's barrier is along the path whose top is the lowest found by ωB97M-V, though it may start from a minimum beside that path, and every method's highest free energy is on that same path, which needn't be the lowest by the other methods. These calculations missed their check against measurements. ωB97M-V's barriers are 13 kJ/mol (17%) off on average for molecules in water, and order 49 of 53 clearly different pairs rightly, but its differences are about as far off as the measured ones are large. Against films' etch rates it's 27 kJ/mol (30%) off for Si, Ge and their compounds, and 44 (54%) too low for metals' oxides. It orders only 24 of 35 clear pairs of films rightly, and wrongly makes nitride faster than silica in dilute HF, and Ge slower than Si in H₂O₂.", "Water's own path also runs in such a bath, so a barrier above water's doesn't mean that this etchant slows the step."], "members": [{"member": "SiH₃–H", "ωB97M-V": 94.3, "PBE0-D3(BJ)": 88.9, "LC-ωPBE-D3(BJ)": 94.3, "CCSD(T)": 109.7, "ωB97M-V in C-PCM": 97.1}, {"member": "SiH₂(SiH₃)–H", "ωB97M-V": 92.4, "PBE0-D3(BJ)": 80.2, "r²SCAN-D4": 73.5, "LC-ωPBE-D3(BJ)": 89.8, "CCSD(T)": 104.1, "ωB97M-V in C-PCM": 92.8}, {"member": "SiH(SiH₃)₂–H", "ωB97M-V": 94.4, "PBE0-D3(BJ)": 83.7, "r²SCAN-D4": 75.7, "LC-ωPBE-D3(BJ)": 91.5, "CCSD(T)": 106.5, "ωB97M-V in C-PCM": 100.0}, {"member": "Si(SiH₃)₃–H", "ωB97M-V": 108.9, "PBE0-D3(BJ)": 95.5, "r²SCAN-D4": 88.4, "LC-ωPBE-D3(BJ)": 105.1, "ωB97M-V in C-PCM": 114.7}]}]}